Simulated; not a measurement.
{"series": "On amorphous HfOF₂, one Hf atom takes one CO after another", "what_changes": "their number", "about": "These values are gathered from the members' own records, and the series may have further members that aren't given here. A pair of members is compared in the methods that have both. The methods disagree on it if two put it in opposite orders, each by more than any stated margin, and it's otherwise too close to tell if one is within that margin. Signs are counted likewise. A percentage is null where the mean size is within the margin. Agreement between methods doesn't show that they're right.", "quantities": [{"quantity": "the energy to take up the last ligand, in eV", "methods_and_checks": ["A model of a step in thermal atomic layer etching. Materials and reagents are varied systematically, so this pair needn't be a known or workable etch. Each value is the energy of its equation's right side less the left, so a large positive one is a very unfavourable step. What isn't in square brackets is a gas. Each gas is the one written molecule, though some would condense or form dimers, as those of Al and Ga do strongly. Plane-wave PAW DFT, with no zero-point terms. Learned potentials proposed the structures, r²SCAN+rVV10 converged them, and any other method is a single point on those. RPBE has no dispersion term, so can put a state that dispersion binds, as it does a large adsorbed molecule, far too high. This sort of step hasn't been checked against measurements on surfaces. With two or more ligands on the atom, one search alone can miss a far lower form. "], "members": [{"member": "1", "note": "[surface] + CO → [Hf with 1 CO]. It starts from a rebuilt surface, 0.24 eV below the prepared one in r²SCAN+rVV10, in which the Hf atom has moved 2.1 Å and has 6 F and 1 O as neighbours. Its own record lists a doubt.", "r²SCAN+rVV10": -0.31, "HSE06-D3(BJ)": -0.24, "rev-vdW-DF2": -0.22, "ωB97M-V": -0.24}, {"member": "2", "note": "[Hf with 1 CO] + CO → [Hf with 2 CO]. It starts from a rebuilt surface, 0.24 eV below the prepared one in r²SCAN+rVV10, in which the Hf atom has moved 2.1 Å and has 6 F and 1 O as neighbours. With 2 CO, 1 of the surface's own F has gone to a new site, and that state's energy includes this, on which the methods can differ much. By a learned potential, the surface with 2 CO on its Hf atom is metastable by about 0.3 eV. Its own record lists a doubt.", "r²SCAN+rVV10": -0.33, "HSE06-D3(BJ)": -0.36, "rev-vdW-DF2": -0.36, "RPBE": -0.27, "ωB97M-V": -0.26}]}, {"quantity": "the energy for the atom to leave with its ligands, in eV", "methods_and_checks": ["A model of a step in thermal atomic layer etching. Materials and reagents are varied systematically, so this pair needn't be a known or workable etch. Each value is the energy of its equation's right side less the left, so a large positive one is a very unfavourable step. What isn't in square brackets is a gas. Each gas is the one written molecule, though some would condense or form dimers, as those of Al and Ga do strongly. Plane-wave PAW DFT, with no zero-point terms. Learned potentials proposed the structures, r²SCAN+rVV10 converged them, and any other method is a single point on those. RPBE has no dispersion term, so can put a state that dispersion binds, as it does a large adsorbed molecule, far too high. This sort of step hasn't been checked against measurements on surfaces. With two or more ligands on the atom, one search alone can miss a far lower form. "], "members": [{"member": "1", "note": "[Hf with 1 CO] → [vacancy] + HfF₄(CO). It starts from a rebuilt surface, 0.24 eV below the prepared one in r²SCAN+rVV10, in which the Hf atom has moved 2.1 Å and has 6 F and 1 O as neighbours. Its own record lists a doubt.", "r²SCAN+rVV10": 3.14, "HSE06-D3(BJ)": 2.57, "rev-vdW-DF2": 2.19, "RPBE": -0.03, "ωB97M-V": 3.21}, {"member": "2", "note": "[Hf with 2 CO] → [vacancy] + HfF₄(CO)₂. It starts from a rebuilt surface, 0.24 eV below the prepared one in r²SCAN+rVV10, in which the Hf atom has moved 2.1 Å and has 6 F and 1 O as neighbours. With 2 CO, 1 of the surface's own F has gone to a new site, and that state's energy includes this, on which the methods can differ much. By a learned potential, the surface with 2 CO on its Hf atom is metastable by about 0.3 eV. Its own record lists a doubt.", "r²SCAN+rVV10": 3.17, "HSE06-D3(BJ)": 2.7, "rev-vdW-DF2": 2.33, "RPBE": 0.21, "ωB97M-V": 3.22}], "agreement": {"margin": 0.03, "all methods but RPBE": {"on_each_member's_sign": {"agree": 2, "disagree": 0}, "on_each_pair's_order": {"agree": 0, "disagree": 0, "too_close_to_tell": 1}}, "all methods": {"on_each_member's_sign": {"agree": 1, "disagree": 0, "too_close_to_tell": 1}, "on_each_pair's_order": {"agree": 0, "disagree": 0, "too_close_to_tell": 1}}, "HSE06-D3(BJ) against r²SCAN+rVV10": {"on_each_member's_sign": {"agree": 2, "disagree": 0}, "on_each_pair's_order": {"agree": 0, "disagree": 0, "too_close_to_tell": 1}, "mean_difference": -0.52, "mean_absolute_difference_as_percent_of_the_mean_size": 16.5, "mean_absolute_difference_in_changes_between_members_as_percent_of_their_mean_size": null}, "rev-vdW-DF2 against r²SCAN+rVV10": {"on_each_member's_sign": {"agree": 2, "disagree": 0}, "on_each_pair's_order": {"agree": 0, "disagree": 0, "too_close_to_tell": 1}, "mean_difference": -0.895, "mean_absolute_difference_as_percent_of_the_mean_size": 28.4, "mean_absolute_difference_in_changes_between_members_as_percent_of_their_mean_size": null}, "ωB97M-V against r²SCAN+rVV10": {"on_each_member's_sign": {"agree": 2, "disagree": 0}, "on_each_pair's_order": {"agree": 0, "disagree": 0, "too_close_to_tell": 1}, "mean_difference": 0.06, "mean_absolute_difference_as_percent_of_the_mean_size": 1.9, "mean_absolute_difference_in_changes_between_members_as_percent_of_their_mean_size": null}, "RPBE against r²SCAN+rVV10": {"on_each_member's_sign": {"agree": 1, "disagree": 0, "too_close_to_tell": 1}, "on_each_pair's_order": {"agree": 0, "disagree": 0, "too_close_to_tell": 1}, "mean_difference": -3.06, "mean_absolute_difference_as_percent_of_the_mean_size": 97.1, "mean_absolute_difference_in_changes_between_members_as_percent_of_their_mean_size": null}}}, {"quantity": "the energy of the whole removal from this site, in eV", "methods_and_checks": ["A model of a step in thermal atomic layer etching. Materials and reagents are varied systematically, so this pair needn't be a known or workable etch. Each value is the energy of its equation's right side less the left, so a large positive one is a very unfavourable step. What isn't in square brackets is a gas. Each gas is the one written molecule, though some would condense or form dimers, as those of Al and Ga do strongly. Plane-wave PAW DFT, with no zero-point terms. Learned potentials proposed the structures, r²SCAN+rVV10 converged them, and any other method is a single point on those. RPBE has no dispersion term, so can put a state that dispersion binds, as it does a large adsorbed molecule, far too high. This sort of step hasn't been checked against measurements on surfaces. With two or more ligands on the atom, one search alone can miss a far lower form. "], "members": [{"member": "1", "note": "[surface] + CO → [vacancy] + HfF₄(CO). It starts from a rebuilt surface, 0.24 eV below the prepared one in r²SCAN+rVV10, in which the Hf atom has moved 2.1 Å and has 6 F and 1 O as neighbours. Its own record lists a doubt.", "r²SCAN+rVV10": 2.82, "HSE06-D3(BJ)": 2.33, "rev-vdW-DF2": 1.96, "ωB97M-V": 2.97}, {"member": "2", "note": "[surface] + 2 CO → [vacancy] + HfF₄(CO)₂. It starts from a rebuilt surface, 0.24 eV below the prepared one in r²SCAN+rVV10, in which the Hf atom has moved 2.1 Å and has 6 F and 1 O as neighbours. Its own record lists a doubt.", "r²SCAN+rVV10": 2.53, "HSE06-D3(BJ)": 2.1, "rev-vdW-DF2": 1.75, "RPBE": 0.07, "ωB97M-V": 2.72}]}]}